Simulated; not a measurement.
{"property": "local vibrational modes of a defect", "host": "β-Ga₂O₃", "formula": "Ga2O3", "defect": "Be on a site of Ga paired with Ti on a site of Ga", "symbol": "Be_Ga–Ti_Ga", "charge": "0", "space_group_of_the_host": "C2/m", "series": ["Local modes of Be on a site of Ga paired with another defect, in β-Ga₂O₃", "Local modes of Be_Ga–Ti_Ga in β-Ga₂O₃, by charge", "Local modes of Be_Ga–Ti_Ga(0) across hosts"], "method": "Every value is calculated by DFT, and not measured, in the plane-wave PAW program VASP 6.6.1, and is in the meta-GGA r²SCAN unless it's under another method's name. The cell has 80 sites, on the lattice of r²SCAN in our DFT code, with one mean-value k-point, a cutoff of 500 eV and the PAW files Be, Ga_d_GW, O_GW_new and Ti_sv_GW. Each run began with a rough one in PBEsol. The form and spin that it starts from were the lowest at this charge in HSE06, in a search of many sites, shapes and spins in our DFT code, on an earlier build, in which this charge is stable for some Fermi levels. That leaves out states whose carrier spreads into the host's bands. Such a search misses a lower form in about 4% of cases. r²SCAN relaxed that start, and moved the light atom (Be#1) by ±0.02 Å along three axes. The other force constants began as the perfect supercell's in r²SCAN, with guessed springs for new bonds. Those that a local mode needs were then calculated, by further moves along it, until at least 95% of it lay along calculated moves. That analysis is by our own code. To compare methods, the screened hybrid HSE06 and the GGAs PBEsol and RPBE were each set to relax the defect in that cell, and to move it there along the highest of those modes, up to three (only the highest of a degenerate set), allowing for a small change in their shape. All keep that one lattice. Each method's own would change its values. There is no dispersion term, spin–orbit coupling, temperature or zero-point expansion of the lattice.", "lab_check": "For modes of heavier atoms, r²SCAN passed a check against 45 measured lines in semiconductors, with none in an oxide. It found no mode for one. Its harmonic values of the rest were 2.0% off on average and 9% at worst, and its changes between defects in one host were 8% off, with the right sign in 269 of the 270 that were over 3%. HSE06 was about 2% off, and PBEsol and RPBE 3 to 4% too low. Over both H and heavier atoms, 45 isotope shifts were 4.6% off. Most of the measured lines were read in abstracts, reviews and tables, and no mode in a gap of the host's bands was among them.", "known_error": "In 95 defects in oxides, nitrides and other crystals with wide gaps, a cell of about twice this size changed local modes by 0.5% on average and 2.6% at most, but for one that relaxed otherwise. A 2×2×2 k-mesh changed those of about 120 defects by 0.2% on average and 3% at most. Harder PAW files at 950 eV changed 115 defects' modes by 0.5% on average and 7% at most. Moving every atom changed three defects' by at most 0.2%. A mode near a band's edge can count as local in one cell and not in another, and one can be missed if it's weakly localised, above all in a gap, or if it lies mostly on a displaced neighbour. Under 1,000 cm⁻¹ HSE06's values, which come from its forces, are now and then rough. ", "definitions": "A local mode here lies outside the perfect crystal's phonon bands (over 1% above their top, or in a gap and 2.5% clear of them), and has at least 30% of its kinetic energy on the light atoms and their neighbours. The defect's other atoms may have modes of their own, which are given apart, and only where they were calculated and lie over 2% above the bands. The point group is that of the atoms within about 3 Å of the defect, to 0.05 Å. Modes that it makes degenerate are given as one, at their mean, since the cell's shape and its k-points can split them, and can lower the point group too. Wavenumbers are harmonic unless they're called anharmonic, and are for each element's commonest isotope. Whether a mode shows in infrared absorption or Raman scattering isn't calculated. A light atom's force constants and own wavenumbers are with every other atom held, along its three principal axes, and aren't lines of a spectrum. Its quartiles are those of the wavenumbers among which its kinetic energy along that axis is shared once all atoms move. Inside the host's bands these are rough, since they rest mostly on the perfect crystal's force constants, and are no sharp lines. A small v is a vacancy.", "notes": ["In the run with a net spin of 2 μB the energy stopped changing before the density was self-consistent, so that energy is rough."], "structure_in_r²SCAN": {"shape": "One Be lies on a 4-fold site of Ga, with 4 O at 1.62 to 1.87 Å. One Ti lies on a 6-fold site of Ga, with 6 O at 1.80 to 2.24 Å. Those two atoms are 3.25 Å apart.", "point_group": "C1", "atoms_Å": {"Be#1": "0.000 0.000 0.000", "O#2": "0.861 -1.362 0.121", "O#3": "0.868 1.369 0.133", "O#4": "-1.325 0.005 1.083", "O#5": "-0.475 0.038 -1.810", "Ti#6": "-0.202 1.438 -2.907"}, "largest_force_left_eV/Å": 0.01}, "electrons_in_r²SCAN": {"net_spin_μB": 0, "least_gap_within_one_spin_at_the_k_point_eV": 3.56, "energies_of_other_net_spins_above_it_unrelaxed_eV": {"2 μB": 3.86}}, "top_of_the_host's_phonon_bands_in_r²SCAN": "809 cm⁻¹, from the force constants of a perfect cell of 170 sites. Those lack the long-range field of the longest longitudinal optical waves, which may lie higher, or in a gap. Without that field a gap among the optical bands can also close, and a mode in it then isn't listed.", "local_modes": [{"r²SCAN_wavenumber_cm⁻¹": 819, "degeneracy": 1, "lies": "1% above the host's phonon bands, but so near them that the longest longitudinal optical waves, which the cell lacks, may reach it", "shares_of_its_kinetic_energy": {"Be#1": 0.58, "O#2": 0.12, "O#3": 0.1}, "moves_for_a_longest_of_1": {"Be#1": "-0.03 1.00 0.00", "O#2": "0.02 -0.34 -0.01", "O#3": "-0.01 -0.31 0.00", "O#4": "-0.01 -0.09 0.00", "O#5": "-0.01 -0.10 0.03"}, "changes_of_bonds_with_those_moves": {"Be#1–O#2": 1.15, "Be#1–O#3": -1.09}, "by_method_cm⁻¹": {"r²SCAN": 819, "HSE06": 833, "PBEsol": 809, "RPBE": 816}, "methods'_range_as_%_of_their_mean": 2.9}], "light_atoms_in_r²SCAN": [{"atom": "Be#1", "neighbours_Å": {"O#2": 1.616, "O#3": 1.627, "O#4": 1.712, "O#5": 1.871}, "principal_axes": [{"axis": "0.05 -1.00 0.01", "force_constant_eV/Å²": 17.5, "own_wavenumber_cm⁻¹": 726, "quartiles_cm⁻¹": [640, 820, 820]}, {"axis": "0.99 0.05 -0.10", "force_constant_eV/Å²": 12.1, "own_wavenumber_cm⁻¹": 604, "quartiles_cm⁻¹": [480, 590, 700]}, {"axis": "0.10 0.01 0.99", "force_constant_eV/Å²": 5.33, "own_wavenumber_cm⁻¹": 401, "quartiles_cm⁻¹": [230, 300, 530]}]}], "bonds_by_method_Å": {"mean from Be#1 to O#2 and O#3": {"r²SCAN": 1.621, "HSE06": 1.621, "PBEsol": 1.628, "RPBE": 1.625}}, "host_crystal": {"primitive_cell_Å": ["0.0000 3.0398 0.0000", "-1.3888 0.0000 5.6410", "6.1283 -1.5199 0.0022"], "supercell_matrices": {"80 sites": [[-1, 1, -1], [2, 0, -1], [-3, -1, -1]]}}, "run_times": ["r²SCAN relaxation, force constants and local modes, in VASP, in the small cell (80 atoms): 2,026 s on 16 vCPUs (AMD EPYC).", "HSE06 relaxation and displacements, in VASP, in the small cell (80 atoms): 3,666 s on 32 vCPUs (AMD EPYC).", "PBEsol relaxation and displacements, in VASP, in the small cell (80 atoms): 781 s on 16 vCPUs (AMD EPYC).", "RPBE relaxation and displacements, in VASP, in the small cell (80 atoms): 614 s on 16 vCPUs (Intel Xeon).", "r²SCAN single point at another spin, in VASP, in the small cell (80 atoms): 861 s on 16 vCPUs (AMD EPYC)."]}